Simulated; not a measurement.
{"formula": "Ta3Mo2Ir", "space_group": "Cmmm", "property": "plasma frequency and Fermi velocity", "method": {"name": "r²SCAN", "program": "The DFT code and BoltzTraP2 26.3.1", "known_error": "In our tests on 28 metals, its plasma frequencies missed the measured ones by 13% in the median and were mostly too high, most of all in the magnets Fe and FeSn, at 1.7 and 2.6 times the measured."}, "notes": ["BoltzTraP2 interpolated the bands from 860 irreducible k-points. The sums over the Fermi surface are at 300 K, without spin–orbit coupling. The plasma frequency is Drude's, unscreened. All electrons are taken to have one mean free path λ, which isn't calculated. Correlations that make electrons heavier are left out."], "structure": {"cell": {"a": 4.512, "b": 13.505, "c": 3.232}, "sites": [["Ta", "2a", 0, 0, 0], ["Ta", "4i", 0, 0.3311, 0], ["Mo", "4j", 0, 0.1639, 0.5], ["Ir", "2c", 0.5, 0, 0.5]], "relaxed_in": "r²SCAN", "starting_structure": "a guess, made by putting other elements into another crystal's structure, and relaxing or resizing it with learned potentials"}, "values": {"plasma_frequency_eV": 4.5, "rms_fermi_velocity_1e5_m_per_s": 6.0, "resistivity_times_mean_free_path_1e-16_ohm_m2": 15.3, "lowest_plasma_frequency_eV": 4.18, "highest_plasma_frequency_eV": 4.8, "resistivity_times_mean_free_path_along_best_axis_1e-16_ohm_m2": 13.2, "resistivity_times_mean_free_path_along_worst_axis_1e-16_ohm_m2": 19.1}, "ground_state": {"method": "r²SCAN", "program": "dft", "energy_above_hull_meV_per_atom": 0, "magnetic_order": "none"}, "notes_on_the_results": {"notes": ["The plasma frequency is 4.80 eV along c, 4.51 along a and 4.18 along b, with a root mean square of 4.50. On their own k-mesh, these sums have 0.35 states per eV and atom at the Fermi level.", "The resistivity times λ is 13.2 × 10⁻¹⁶ Ω m² along c, 14.9 along a and 19.1 along b, with a harmonic mean of 15.3."]}, "run_times": {"this_property": ["r²SCAN single point with band energies, 3 runs (6 atoms, 432 k-points): from 16 s (bands at 136 k-points) to 24 s (bands at 320 k-points) on 4 vCPUs (AMD EPYC), summing to 61 s.", "r²SCAN single point with band energies, 2 runs (6 atoms, 432 k-points): 11 s (bands at 342 k-points) and 14 s (bands at 860 k-points) on 16 vCPUs (AMD EPYC).", "BoltzTraP2, band interpolation and Boltzmann transport, 3 runs (6 atoms): from 4 s (5 bands, 136 irreducible k-points) to 9 s (6 bands, 860 irreducible k-points) on 4 vCPUs (AMD EPYC), summing to 18 s.", "Together these used 12 vCPU-minutes."]}}